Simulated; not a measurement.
{"subject": "Segregation of Ni to the Σ5 (310)[001] symmetric tilt boundary of Cu (fcc)", "series": ["Guests at the Σ5 (310)[001] symmetric tilt boundary of Cu (fcc), in which the guest changes", "Ni at the grain boundaries of Cu (fcc), in which the boundary changes", "Ni at the Σ5 (310)[001] symmetric tilt boundary of fcc metals, in which the host changes"], "method": "Plane-wave PAW r²SCAN, at a cutoff of 480 eV, with no spin–orbit coupling, zero-point energy or entropy. The periodic cell has 160 sites and one guest for every 0.81 nm² of the boundary, 9.1 Å from its images. Its size is fixed, and its second boundary, whose atoms are held, is 11.6 Å away. The learned potential PET-MAD proposed forms at the boundary from 22 starts. r²SCAN relaxed 7 of those forms, mostly the likeliest to be lowest. The perfect crystal, in a cell of 108 sites, was searched likewise. The starts had the guest both on sites and in holes, and an atom that it replaces goes to the perfect crystal. A guest beside a vacancy wasn't tried, and a large one may lie lower there. Relaxations ran to 0.015 eV/Å, looser than the program's default, on 4 k-points with a Gaussian smearing of 0.25 eV. Each energy is a single point on 32 k-points, at a smearing of 0.15 eV, with a search for lower electronic states, extrapolated to no smearing. In those the program solves a few k-points and interpolates to the rest, which isn't its default, and the search's trials take a coarser mesh. The other cells' meshes are about as dense. The other methods are such single points on r²SCAN's lowest structures, scaled to their own volume of Cu: PBEsol (360 eV, lengths × 0.9964) and RPBE (360 eV, lengths × 1.0269). Neighbours are an element's atoms up to 1.25 times as far as its nearest. A segregation energy is a form's energy less that of the guest's lowest form in the perfect crystal, so a negative one means that the boundary binds it. Whether the guest would dissolve or precipitate isn't tested.", "known_errors": "In our tests on 14 cases in metals, twice the area moved the lowest segregation energy by 0.04 eV on average (6% of the mean size, and at most 0.20 eV), and the change in the work of separation by 0.05 eV on average (5% of the mean size, and at most 0.39 eV). Harder searches on other potentials found a form over 0.05 eV lower, in the bulk or at the boundary, in none of 40 random cases, and on the faces in 1 of 40.", "lab_check": "This sort missed its lab check, of segregation energies in metals. Differences between guests' enthalpies in one metal were off by 0.43 eV, or 139% of their measured size. The median of three of our higher-energy boundaries stood for a polycrystal. Ours is the lowest site's energy at 0 K, while a measurement is made hot, and averages over many sites.", "clean_boundary": {"method": "r²SCAN", "crystal": "fcc", "sigma": 5, "disorientation_deg": 36.87, "energy_J_m2": 0.972, "excess_volume_A": 0.33, "work_of_separation_J_m2": 2.82, "roomiest_hole_radius_A": 2.03, "roomiest_hole_radius_in_the_bulk_A": 1.79, "repeat_in_coincidence_cells": 1, "found_by": "A search of 1,189 trials on interatomic potentials, ranked by the learned PET-MAD, varied the grains' slide, the boundary's number of atoms and its repeat, at the crystal's composition. r²SCAN relaxed the lowest candidates, and this is the lowest of those that ended soundly, or the simplest that ties with it."}, "in_the_perfect_crystal": [{"form": "in place of Cu", "r²SCAN": {"site_without_the_guest": {"neighbours": "12 Cu at a mean 2.53 Å", "Voronoi_volume_A3": 11.4}, "guest_to_neighbours_A": {"Cu": [2.51, 2.51, 2.52, 2.52, 2.52, 2.52, 2.52, 2.52, 2.52, 2.52, 2.52, 2.52]}, "guest_Voronoi_volume_A3": 11.3, "largest_move_of_the_host_A": 0.01, "guest_Bader_charge_e": -0.08}}], "at_the_boundary": [{"form": "in place of Cu, 3.3 Å from the plane", "such_places_per_nm2": 9.89, "r²SCAN": {"site_without_the_guest": {"neighbours": "12 Cu at a mean 2.53 Å", "Voronoi_volume_A3": 11.4}, "guest_to_neighbours_A": {"Cu": [2.43, 2.5, 2.5, 2.5, 2.51, 2.51, 2.52, 2.53, 2.53, 2.54, 2.54, 2.55]}, "guest_Voronoi_volume_A3": 11.2, "largest_move_of_the_host_A": 0.03, "guest_Bader_charge_e": -0.08, "segregation_energy_eV": 0.0}}, {"form": "in place of Cu, 2.1 Å from the plane", "such_places_per_nm2": 9.89, "r²SCAN": {"site_without_the_guest": {"neighbours": "12 Cu at a mean 2.56 Å", "Voronoi_volume_A3": 11.8}, "guest_to_neighbours_A": {"Cu": [2.4, 2.41, 2.5, 2.5, 2.51, 2.51, 2.54, 2.54, 2.54, 2.54, 2.78, 2.78]}, "guest_Voronoi_volume_A3": 11.6, "largest_move_of_the_host_A": 0.07, "guest_Bader_charge_e": -0.08, "segregation_energy_eV": 0.04}}, {"form": "in place of Cu, 2.7 Å from the plane", "such_places_per_nm2": 9.89, "r²SCAN": {"site_without_the_guest": {"neighbours": "12 Cu at a mean 2.55 Å", "Voronoi_volume_A3": 11.6}, "guest_to_neighbours_A": {"Cu": [2.43, 2.43, 2.49, 2.5, 2.5, 2.5, 2.51, 2.52, 2.54, 2.55, 2.55, 2.83]}, "guest_Voronoi_volume_A3": 11.4, "largest_move_of_the_host_A": 0.07, "guest_Bader_charge_e": -0.08, "segregation_energy_eV": 0.06}}, {"form": "in place of Cu, 1.6 Å from the plane", "such_places_per_nm2": 9.89, "r²SCAN": {"site_without_the_guest": {"neighbours": "11 Cu at a mean 2.54 Å", "Voronoi_volume_A3": 12.2}, "guest_to_neighbours_A": {"Cu": [2.42, 2.42, 2.5, 2.5, 2.5, 2.51, 2.51, 2.53, 2.53, 2.54, 2.79]}, "guest_Voronoi_volume_A3": 12.0, "largest_move_of_the_host_A": 0.04, "guest_Bader_charge_e": -0.05, "segregation_energy_eV": 0.09}}, {"form": "in place of Cu, 1.1 Å from the plane", "such_places_per_nm2": 9.89, "r²SCAN": {"site_without_the_guest": {"neighbours": "10 Cu at a mean 2.49 Å", "Voronoi_volume_A3": 11.9}, "guest_to_neighbours_A": {"Cu": [2.28, 2.42, 2.42, 2.42, 2.43, 2.49, 2.5, 2.5, 2.62, 2.62]}, "guest_Voronoi_volume_A3": 11.6, "largest_move_of_the_host_A": 0.06, "guest_Bader_charge_e": -0.13, "segregation_energy_eV": 0.14}}, {"form": "in place of Cu, on the plane (the tightest site)", "such_places_per_nm2": 4.95, "r²SCAN": {"site_without_the_guest": {"neighbours": "10 Cu at a mean 2.47 Å", "Voronoi_volume_A3": 11.4}, "guest_to_neighbours_A": {"Cu": [2.4, 2.4, 2.41, 2.41, 2.41, 2.41, 2.48, 2.48, 2.54, 2.54]}, "guest_Voronoi_volume_A3": 11.2, "largest_move_of_the_host_A": 0.04, "guest_Bader_charge_e": -0.17, "segregation_energy_eV": 0.15}}, {"form": "in place of Cu, on the plane (the roomiest site)", "such_places_per_nm2": 4.95, "r²SCAN": {"site_without_the_guest": {"neighbours": "14 Cu at a mean 2.75 Å", "Voronoi_volume_A3": 14.1}, "guest_to_neighbours_A": {"Cu": [2.55, 2.55, 2.64, 2.64, 2.64, 2.64, 2.79, 2.8, 2.82, 2.82, 2.82, 2.83, 2.88, 2.88]}, "guest_Voronoi_volume_A3": 13.9, "largest_move_of_the_host_A": 0.03, "guest_Bader_charge_e": 0.05, "segregation_energy_eV": 0.22}}], "lowest_form": {"segregation_energy_eV": {"r²SCAN": 0.0, "PBEsol": 0.0, "RPBE": 0.0}, "agreement": "In r²SCAN, PBEsol and RPBE the value is within 0.05 eV of zero."}, "cohesion": {"method": "The cell is parted at the weakest cut that was found for the clean boundary (others may be as weak) by 13 Å of vacuum, with a dipole correction, and relaxed. The change in the work of separation is the guest's energy on the faces less that in its lowest form at the boundary (Rice and Wang's measure), so a positive one strengthens it and a negative one embrittles it. This is ideal brittle parting, with no plasticity, and it matters only as far as the guest gathers there. r²SCAN relaxed 4 of the potential's forms on the faces.", "lab_check": "This sort passed its lab check, of the sign of a guest's effect on cohesion in metals. Most of those measurements are loose, and the size of the change is unchecked.", "with_the_guest_in_its_lowest_form_on_or_just_under_either_face": {"form": "in place of Cu, 2.1 Å beneath the outermost plane of a face", "r²SCAN": {"site_without_the_guest": {"neighbours": "12 Cu at a mean 2.52 Å", "Voronoi_volume_A3": 11.2}, "guest_to_neighbours_A": {"Cu": [2.38, 2.46, 2.47, 2.49, 2.5, 2.52, 2.52, 2.52, 2.52, 2.52, 2.56, 2.57]}, "guest_Voronoi_volume_A3": 11.1, "largest_move_of_the_host_A": 0.04, "guest_Bader_charge_e": -0.06, "change_in_work_function_eV": -0.02, "segregation_energy_eV": -0.01}, "change_in_work_of_separation_eV_per_guest": {"r²SCAN": -0.01, "PBEsol": -0.01, "RPBE": -0.01}, "at_this_coverage": {"r²SCAN": {"J_m2": 0.0, "percent_of_the_clean_work": -0.1}}, "agreement": "In r²SCAN, PBEsol and RPBE the value is within 0.05 eV of zero."}, "with_the_guest_left_where_that_cut_finds_it": "the same form"}, "structure": {"about": "The lowest form at the boundary, relaxed in r²SCAN, in Å, from the guest outwards. The boundary is normal to z.", "cell": [[7.151, 5.654, 0.0], [-7.151, 5.654, 0.0], [0.0, 0.0, 23.268]], "atoms": "Ni 0.00 0.00 0.00; Cu 0.00 -1.16 2.14; Cu 0.00 1.11 -2.24; Cu -1.78 1.67 -0.54; Cu 1.78 1.67 -0.54; Cu 1.78 -0.58 -1.67; Cu -1.78 -0.58 -1.68; Cu 0.00 -2.27 -1.10; Cu -1.78 0.56 1.71; Cu 1.78 0.56 1.71; Cu 0.00 2.25 1.18; Cu -1.78 -1.72 0.58; Cu 1.78 -1.73 0.58; Cu 0.00 1.07 3.29; Cu 0.00 3.37 -1.10; Cu 0.00 -1.15 -3.37; Cu -3.58 0.01 0.00; Cu 3.58 0.00 0.00; Cu 0.00 -3.39 1.19; Cu -3.57 -1.17 2.14; Cu 3.57 -1.17 2.14; Cu -1.79 3.91 0.58; Cu 1.79 3.92 0.58; Cu 1.79 2.80 -2.80; Cu -1.79 2.80 -2.80; Cu 1.79 0.55 -3.95; Cu 3.58 1.12 -2.25; Cu -1.79 0.55 -3.95; Cu -3.58 1.12 -2.25; Cu 1.79 -2.85 -2.80; Cu -1.79 -2.85 -2.80; Cu -3.58 -2.28 -1.10; Cu 3.58 -2.28 -1.10; Cu 1.79 -3.97 -0.54; Cu -1.79 -3.97 -0.54; Cu -3.58 2.26 1.19; Cu 3.58 2.26 1.19; Cu 0.00 -1.17 4.43; Cu 1.79 -2.75 3.29; Cu -1.78 -2.75 3.29; Cu -1.79 2.91 3.29; Cu 1.79 2.91 3.29; Cu 0.00 4.47 2.14; Cu -3.57 1.07 3.28; Cu 3.57 1.07 3.28; Cu 0.00 2.24 -4.51; Cu 3.57 -1.15 -3.36; Cu -3.57 -1.15 -3.37; Cu 0.00 -4.53 -2.25; Cu -1.78 0.56 4.85; Cu 1.79 0.56 4.85; Cu 0.00 4.50 -3.37; Cu 1.79 -1.74 -5.05; Cu -1.79 -1.74 -5.05; Cu 0.00 0.00 -5.63; Cu 0.00 -4.59 3.29; Cu 0.00 -5.65 0.00; Cu 5.36 -0.58 -1.68; Cu -5.37 -0.58 -1.68; Cu 0.00 -3.42 -4.51; Cu -5.36 0.56 1.72; Cu 5.36 0.55 1.72; Cu -3.57 -1.17 4.44; Cu 3.58 -1.17 4.44; Cu 0.00 2.26 5.39; Cu 3.57 2.24 -4.51; Cu -3.58 2.24 -4.51; Cu 0.00 4.48 4.44; Cu 0.00 -3.40 5.39; Cu -1.79 -1.74 5.99; Cu 1.79 -1.73 5.99; Cu 0.00 0.00 6.58; Cu 1.78 3.91 -5.05; Cu -1.79 3.91 -5.05; Cu 3.57 0.00 -5.63; Cu -3.58 0.00 -5.63; Cu 5.36 0.55 -3.95; Cu -5.37 0.55 -3.95; Cu 1.78 1.66 -6.24; Cu -1.79 1.66 -6.24; Cu -3.58 2.26 5.39; Cu 3.58 2.26 5.39; Cu 0.00 -2.29 -6.78; Cu -5.36 0.56 4.85; Cu 5.36 0.56 4.85; Cu -1.79 3.92 6.00; Cu 1.79 3.92 6.00; Cu 1.78 -0.57 -7.19; Cu -1.79 -0.57 -7.19; Cu -3.58 0.00 6.58; Cu 3.58 0.00 6.58; Cu -1.79 1.68 7.12; Cu 1.79 1.68 7.12; Cu 0.00 3.36 -6.78; Cu 1.79 -3.99 -6.24; Cu -1.79 -3.99 -6.24; Cu 3.57 -2.29 -6.78; Cu -3.58 -2.29 -6.78; Cu 0.00 -2.28 7.68; Cu -1.79 -3.97 7.12; Cu 1.79 -3.97 7.12; Cu 0.00 3.37 7.68; Cu 0.00 1.01 -8.34; Cu -1.79 -0.58 8.26; Cu 1.79 -0.58 8.26; Cu 0.00 -5.65 6.58; Cu 3.58 -2.28 7.68; Cu -3.57 -2.28 7.68; Cu 0.00 1.12 8.83; Cu 1.78 -2.80 -8.34; Cu -1.79 -2.80 -8.34; Cu 5.36 -0.57 -7.19; Cu -5.37 -0.57 -7.19; Cu 1.78 2.85 -8.34; Cu -1.79 2.85 -8.34; Cu 7.15 0.00 -5.63; Cu 3.57 1.01 -8.34; Cu -3.58 1.01 -8.34; Cu 0.00 -4.64 -8.34; Cu 3.58 1.12 8.83; Cu -3.58 1.11 8.83; Cu 1.78 -0.57 -9.49; Cu -1.79 -0.57 -9.49; Cu -5.36 -0.58 8.26; Cu 5.36 -0.58 8.26; Cu 0.00 -4.54 8.83; Cu -1.79 2.80 9.38; Cu 1.79 2.80 9.38; Cu 1.79 -2.85 9.38; Cu -1.79 -2.85 9.38; Cu 0.00 -1.15 9.95; Cu 0.00 -2.29 -9.90; Cu 0.00 3.36 -9.90; Cu 3.57 -1.15 9.95; Cu -3.58 -1.15 9.95; Cu 1.79 0.55 10.53; Cu -1.79 0.55 10.53; Cu 1.79 1.66 -10.44; Cu -1.79 1.66 -10.44; Cu 3.57 -2.29 -9.90; Cu -3.58 -2.29 -9.90; Cu 5.36 -0.57 -9.49; Cu -5.37 -0.57 -9.49; Cu 0.00 4.50 9.95; Cu 0.00 0.00 -11.05; Cu 0.00 2.24 11.10; Cu 1.79 -3.99 -10.44; Cu -1.79 -3.99 -10.44; Cu 0.00 -3.42 11.10; Cu 3.57 0.00 -11.05; Cu -3.58 0.00 -11.05; Cu 5.36 0.55 10.53; Cu -5.36 0.55 10.53; Cu 3.57 2.24 11.10; Cu -3.58 2.24 11.10; Cu 1.79 -1.74 -11.63; Cu -1.79 -1.74 -11.63; Cu 1.79 3.91 -11.63; Cu -1.79 3.91 -11.63; Cu 0.00 5.65 -11.05"}, "run_times": ["relaxations with the learned potential PET-MAD, which propose the guest's sites, 3 runs (108 to 160 atoms): 90 to 215 s each on 16 vCPUs (AMD EPYC, Intel Xeon).", "r²SCAN relaxation, 6 runs (108 to 160 atoms): 104 to 298 s each on 8 vCPUs (AMD EPYC).", "r²SCAN single point, with a search for lower electronic states, in the DFT code, 7 runs (108 to 160 atoms): 27 to 77 s each on one H200.", "PBEsol stresses of the perfect crystal, for its lattice, in the DFT code (1 atoms): 4 s on 16 vCPUs (AMD EPYC).", "PBEsol single point, with a search for lower electronic states, in the DFT code, 2 runs (108 atoms): 322 to 393 s each on 8 vCPUs (AMD EPYC).", "RPBE stresses of the perfect crystal, for its lattice, in the DFT code (1 atoms): 5 s on 16 vCPUs (AMD EPYC).", "RPBE single point, with a search for lower electronic states, in the DFT code, 2 runs (108 atoms): 355 to 446 s each on 8 vCPUs (AMD EPYC).", "r²SCAN relaxation, 4 runs (160 atoms): 14 to 20 s each on one H100.", "r²SCAN relaxation, 4 runs (160 atoms): 14 to 18 s each on one H200.", "r²SCAN relaxation, 3 runs (160 atoms): 281 to 516 s each on 16 vCPUs (AMD EPYC, Intel Xeon).", "r²SCAN single point, with a search for lower electronic states, in the DFT code, 6 runs (160 atoms): 49 to 84 s each on one H100.", "PBEsol single point, with a search for lower electronic states, in the DFT code, 4 runs (160 atoms): 32 to 39 s each on one H200.", "RPBE single point, with a search for lower electronic states, in the DFT code, 4 runs (160 atoms): 27 to 42 s each on one H200.", "r²SCAN relaxation, in which at least one calculation stopped for want of memory, 2 runs: 338 to 378 s each on 16 vCPUs (AMD EPYC).", "r²SCAN relaxation, 2 runs (160 atoms): 196 to 209 s each on 32 vCPUs (AMD EPYC)."]}